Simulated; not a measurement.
{"formula": "Au2SnTe3", "space_group": "Imm2", "property": "Bader charges", "method": {"name": "r²SCAN+rVV10, with Bader's analysis of the density", "program": "our DFT code", "known_error": "In our tests on over 100 crystals, our DFT code's and VASP's mean charges of an element differed by 0.01 e in the median, and by about 0.3 e at most, in perchlorates, where our DFT code's match a calculation with all the electrons."}, "notes": ["Sites are numbered by element in the order of the structure's list, and are given only where an element's atoms differ by 0.05 e or more.", "A Bader charge is not an oxidation state: in a salt it's usually smaller, and in an alloy it also counts how the atoms share the space.", "Our own script averages the atoms' charges, and gives any maximum of the density on a bond between two like atoms of a non-metal or metalloid to those atoms.", "Electrons between the atoms, as in an electride, count as an atom's unless the density has a maximum there.", "The values leave out spin–orbit coupling."], "values": {"mean_charges_e": {"Au": -0.27, "Sn": 0.72, "Te": -0.06}, "charges_of_unlike_sites_e": {"Te1": -0.17, "Te2": 0.0}, "mean_basin_volumes_Å3": {"Au": 29.3, "Sn": 27.7, "Te": 35.3}}, "structure": {"cell": {"a": 4.593, "b": 13.388, "c": 6.247}, "sites": [["Au", "4d", 0, 0.3335, 0], ["Sn", "2a", 0, 0, 0.0354], ["Te", "2b", 0, 0.5, 0.257], ["Te", "4d", 0, 0.1751, 0.2783]], "relaxed_in": "r²SCAN+rVV10", "starting_structure": "a guess, made by putting other elements into a structure that a learned potential had relaxed, and scaling its cell"}, "ground_state": {"method": "r²SCAN+rVV10", "program": "our DFT code", "energy_above_hull_meV_per_atom": 109, "magnetic_order": "none"}, "run_times": {"this_property": ["Our DFT code, r²SCAN+rVV10 single point with Bader charges (6 atoms, 480 k-points): 47 s on 4 vCPUs (AMD EPYC)."]}}